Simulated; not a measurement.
{"material": "amorphous Ge₂₉As₂₄Se₃₄.₈S₁₂.₂", "family": "chalcogenide glasses", "design": {"Ge": 29, "As": 24, "Sb": 0, "Si": 0, "Ga": 0, "chalcogens": {"Se": 74, "S": 26}}, "nominal_atomic_percent": {"Ge": 29, "As": 24, "Se": 34.78, "S": 12.22}, "method": "One small cell of this glass, which a learned potential quenched from the melt. r²SCAN-D3 in the DFT code relaxed the atoms without spin, in a cell whose volume the potential had set, and HSE06 was run on the result. A gap lies between a cell's highest filled and lowest empty levels at Γ. The gap without tail states leaves about four orbitals per hundred atoms out of each band. The formation energy is from the elements' crystals, with no correction. The quench is many orders of magnitude faster than any real melt's, and the glass has no hydrogen or pores, so a deposited film may be denser or lighter. This composition may crystallise or unmix when it is really melted. In tests r²SCAN-D3 lowered the potential's resting cells by 20 to 75 meV/atom, so the potential's structures are approximate.", "check_against_measurements": "None of these values has been checked against measurements.", "atoms_in_the_cell": {"As": 20, "Ge": 24, "S": 10, "Se": 28}, "shows_crystalline_order": false, "formation_energy_ev_per_atom": -0.094, "r2scan_gap_ev": 0.888, "r2scan_gap_without_tail_states_ev": 1.486, "hse06_gap_ev": 1.22, "hse06_gap_without_tail_states_ev": 1.921, "relaxation": {"converged": true, "steps": 14, "energy_change_ev": -2.313, "largest_force_left_ev_per_angstrom": 0.041}, "structure_from_the_learned_potential": {"cubic_cell_side_angstrom": 13.202, "positions_angstrom": {"As": [[6.157, 9.596, 5.829], [10.843, 7.127, 0.631], [10.979, 1.37, 1.273], [7.82, 4.972, 1.2], [12.307, 12.528, 1.892], [4.282, 3.994, 9.768], [12.907, 11.905, 11.517], [8.102, 2.666, 11.671], [12.15, 2.703, 10.955], [5.836, 8.276, 1.271], [9.306, 7.485, 6.99], [3.2, 2.382, 3.906], [10.17, 9.406, 10.812], [10.253, 4.69, 0.678], [11.178, 11.185, 0.118], [12.96, 2.441, 0.067], [9.769, 13.181, 12.773], [4.231, 5.036, 1.861], [8.966, 8.006, 12.449], [10.099, 4.15, 11.468]], "Ge": [[5.258, 7.234, 8.495], [0.636, 5.176, 0.546], [8.425, 6.328, 10.645], [1.831, 9.234, 3.999], [12.189, 5.344, 8.723], [10.96, 5.097, 5.305], [8.072, 0.196, 8.952], [5.692, 5.41, 5.528], [8.359, 9.767, 7.056], [3.032, 10.614, 0.54], [2.705, 4.844, 3.836], [8.132, 10.072, 9.542], [8.149, 3.063, 4.142], [8.074, 12.878, 5.365], [11.223, 0.423, 10.841], [11.742, 7.408, 5.813], [2.501, 1.328, 9.132], [0.597, 0.097, 0.096], [5.06, 11.307, 3.839], [1.333, 11.895, 7.052], [1.914, 11.152, 10.399], [0.434, 5.505, 3.045], [6.334, 7.602, 4.342], [2.217, 12.363, 3.991]], "S": [[3.46, 5.76, 5.722], [8.936, 5.157, 4.259], [6.76, 12.912, 7.18], [4.49, 8.864, 7.137], [12.281, 3.933, 3.906], [1.413, 9.684, 1.73], [4.462, 7.887, 3.04], [7.33, 11.975, 10.507], [6.535, 5.626, 7.64], [6.719, 12.9, 3.595]], "Se": [[0.459, 0.695, 8.068], [3.443, 12.55, 6.151], [6.741, 4.681, 12.212], [3.722, 2.675, 1.553], [6.483, 8.342, 10.264], [7.839, 8.265, 2.589], [2.89, 12.996, 0.452], [9.612, 11.075, 5.515], [7.612, 2.513, 9.323], [2.876, 5.989, 0.12], [3.712, 12.591, 9.796], [3.867, 2.691, 7.748], [9.604, 1.489, 5.161], [2.432, 2.886, 10.924], [5.404, 10.67, 1.192], [12.875, 7.754, 3.595], [10.763, 3.887, 7.335], [2.926, 9.436, 11.686], [7.675, 2.639, 1.839], [6.076, 3.025, 5.274], [10.488, 7.505, 9.085], [0.366, 6.542, 7.08], [0.204, 11.152, 5.043], [1.058, 1.351, 3.854], [3.316, 6.19, 9.395], [1.128, 10.025, 8.473], [12.715, 6.861, 12.387], [10.406, 13.059, 8.674]]}}, "structure_relaxed_by_dft": {"cubic_cell_side_angstrom": 13.202, "positions_angstrom": {"As": [[6.31, 9.523, 5.873], [10.915, 6.913, 0.449], [10.671, 1.044, 1.454], [8.05, 4.837, 1.186], [11.899, 12.178, 2.216], [4.027, 4.311, 9.684], [12.581, 11.315, 11.862], [8.253, 2.45, 11.776], [12.12, 2.137, 11.172], [5.925, 8.378, 1.243], [9.591, 7.459, 6.953], [3.214, 2.596, 3.451], [10.133, 9.138, 10.785], [10.478, 4.441, 0.563], [10.716, 10.824, 0.506], [12.718, 1.968, 0.318], [9.403, 12.84, 13.022], [4.3, 5.112, 1.555], [8.955, 7.684, 12.344], [10.269, 3.842, 11.379]], "Ge": [[5.051, 7.489, 8.509], [0.906, 5.386, 0.131], [8.285, 6.062, 10.476], [1.822, 9.222, 4.066], [12.751, 5.241, 8.611], [11.223, 4.979, 5.131], [8.061, 13.134, 9.127], [5.72, 5.519, 5.556], [8.447, 9.626, 7.11], [3.081, 10.604, 0.508], [2.791, 5.059, 3.545], [8.052, 9.839, 9.623], [8.147, 3.087, 4.217], [8.019, 12.836, 5.453], [11.033, 13.126, 11.178], [11.821, 7.261, 5.709], [2.46, 1.59, 9.038], [0.23, 12.821, 0.402], [4.783, 11.326, 4.319], [1.66, 11.998, 7.014], [1.767, 11.668, 10.502], [0.52, 5.875, 2.677], [6.372, 7.588, 4.307], [2.442, 12.746, 3.816]], "S": [[3.536, 5.945, 5.518], [9.118, 5.093, 4.245], [6.798, 12.82, 7.315], [4.586, 9.283, 7.278], [12.441, 4.15, 3.486], [1.518, 9.609, 1.776], [4.567, 7.863, 3.007], [7.124, 11.659, 10.544], [6.407, 5.949, 7.661], [6.52, 12.85, 3.828]], "Se": [[0.539, 0.738, 7.905], [3.707, 12.896, 6.183], [6.886, 4.427, 12.295], [3.293, 2.97, 1.058], [6.427, 8.128, 10.399], [7.927, 8.351, 2.669], [2.632, 12.929, 0.537], [9.611, 11.055, 5.602], [7.528, 2.214, 9.503], [3.176, 6.455, 13.148], [3.761, 13.07, 9.893], [3.612, 3.102, 7.632], [9.557, 1.412, 5.134], [2.038, 3.333, 10.676], [5.389, 10.741, 1.173], [12.687, 8.056, 3.608], [11.221, 3.906, 7.247], [2.899, 9.745, 11.544], [7.467, 2.641, 1.984], [6.185, 3.186, 5.519], [10.553, 7.291, 9.144], [0.464, 6.93, 7.096], [0.572, 11.395, 4.94], [1.104, 1.53, 3.797], [3.073, 6.541, 9.347], [1.467, 10.216, 8.484], [12.77, 7.131, 12.173], [10.327, 12.588, 8.898]]}}, "run_times": ["a learned potential's quench at 0.5 K/ps in LAMMPS, 4 melts to a run, 4 runs (400 atoms): 6,341 to 9,045 s each on 4 vCPUs (AMD EPYC).", "a learned potential's quench of 6 small cells in LAMMPS (83 atoms): 241 s on 4 vCPUs (AMD EPYC).", "r²SCAN-D3 relaxation, 6 runs (78 to 83 atoms): 117 to 665 s each on 16 vCPUs (AMD EPYC, Intel Xeon).", "r²SCAN-D3 single point, 6 runs (78 to 83 atoms): 10 to 26 s each on 16 vCPUs (AMD EPYC, Intel Xeon).", "HSE06 single point, 6 runs (78 to 83 atoms): 27 to 89 s each on 16 vCPUs (AMD EPYC, Intel Xeon)."]}